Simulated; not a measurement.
{"material": "Cmcm ScGe₂(010) on P6₃/mmc GaSe(0001)", "family": "metals on semiconductors and insulators", "design": {"substrate": "GaSe P6_3/mmc", "film": "ScGe2", "fit": 1}, "method": "One abrupt interface between two stoichiometric slabs in vacuum, at 0 K, with the film strained to the substrate. Indices are on the axes of each space group's standard setting. Each crystal was relaxed beforehand in r²SCAN+rVV10 in VASP. The learned potential PET-MAD ranked its faces and endings, and with D3 chose the arrangement, and but for magnetic metals and some other magnets set the film's thinning and inner displacements and each slab's far face, which DFT holds as they are. r²SCAN+rVV10 in our DFT code (PAW, 480 eV, dipole correction) relaxed up to 6 Å on each side of the interface, and the same atoms of each slab alone, for up to three pairs of endings. The values are those of the pair with the highest work of separation less the cost of its two cuts, which is the potential's less what the bare slabs gain in DFT. Band edges are those of the unstrained bulk crystals in HSE06, plus any spin–orbit shift from r²SCAN in VASP, lined up by the atoms' potentials in each slab's middle, and followed to the interface along any field there.", "check_against_measurements": {"summary": "The barriers were compared with published measurements on 249 pairs, whatever face was measured and with a pair's two barriers related by its measured gap, and were 0.45 eV off for electrons and 0.53 for holes (root mean square), with the largest misses on wide gaps. Their differences between two substrates under one metal beat predicting none, though for electrons only narrowly without the gaps of over 5 eV, but those between two metals on one substrate didn't: they were 0.44 eV off against 0.38, though 70% of those measured at 0.2 eV or more had the right sign. The works were compared with those of 62 pairs, mostly from liquid drops on ceramics or glass and then raised by 28% (the median by which the solid metals' calculated surface energies exceed their liquids' measured surface tensions), and were 0.76 J/m² too high on average, most of all on nitrides, SiC and diamond, and their differences were worse than predicting none (1.04 against 0.54 J/m²). The dipole is unchecked. Where two metals' barriers were calculated to differ by 0.65 eV or more, the measured difference was typically a third of that, so a ranking of metals is the calculation's, and may not hold in real contacts. The 25 electron barriers that were calculated at 0.6 eV or less, with 1.5 eV or more for holes, were 0.5 eV too low on average. About a fifth of the library was added after this comparison: most of its magnets, ordered alloys and semimetals, every crystal of over 24 atoms, and those with Pr, Nd or a noble gas. Eleven electron barriers with those metals, seven of them Cr's, were then 0.77 eV off, or 0.43 without Cr on BN, which was 2.2 eV too low. Three more were stopped unfinished.", "properties": {"electron barrier": {"bar": "missed, with an error in a change of substrate of 0.63 eV, against a bar of 0.40 and 1.31 for predicting no change", "least_change_taken_as_resolved": "0.65 eV"}, "hole barrier": {"bar": "missed, with an error in a change of substrate of 0.80 eV, against a bar of 0.40 and 1.71 for predicting no change", "least_change_taken_as_resolved": "0.8 eV"}}, "failed": {"a barrier's change between two metals on one substrate": "an error of 0.44 eV, against a bar of 0.40 and 0.38 for predicting no change", "work of separation": "an error in a change of 1.04 J/m², against a bar of 0.45 and 0.54 for predicting no change"}}, "known_limit": "Against measurements of liquid metals on crystals with a gap, this method's works of separation did worse than predicting no change. They are those of ideal, clean faces, and can be many times the measured ones, above all on diamond, SiC and nitrides.", "warnings": ["Nothing tests how far the two crystals would react in time, or whether this interface could be grown. Other faces, endings or oxygen contents can give very different values."], "caution": "Some of these results are doubtful; see the notes after them.", "substrate": {"formula": "GaSe", "space_group": "P6_3/mmc", "lattice_lengths_A": [3.757, 3.757, 16.024], "face": "(0001)", "cells_in_the_ending": 1, "outer_planes_before_relaxing": "Se, Ga at 1.2 Å", "on_the_relaxed_bare_face": "each element's outermost atom lies at a depth of 0.0 Å for Se and 1.2 Å for Ga", "hse06_gap_eV": 1.79, "r2scan_rvv10_gap_without_spin_orbit_coupling_eV": 1.41, "spin_orbit_coupling_included": true, "bare_ionisation_energy_eV": 5.44, "bare_electron_affinity_eV": 3.64}, "film": {"formula": "ScGe2", "space_group": "Cmcm", "lattice_lengths_A": [3.868, 14.955, 3.777], "face": "(010)", "cells_in_the_ending": 1, "outer_planes_before_relaxing": "Sc, Ge at 0.7 Å, Ge at 2.4 Å", "on_the_relaxed_bare_face": "each element's outermost atom lies at a depth of 0.0 Å for Sc and 0.3 Å for Ge", "note": "The lattice lengths are the unstrained crystal's, and the bare levels the strained film's.", "bare_work_function_eV": 2.88}, "fit": "5 cells of ScGe₂(010) on 6 of GaSe(0001), with [001] along [11-20], in 73.4 Å² and 132 atoms; the film is strained by +0.9% and −0.5% in the plane and −0.1% along its normal", "values": {"electron_barrier_eV": 0.23, "hole_barrier_eV": 1.57, "work_of_separation_J_per_m2": 0.62, "shortest_distance_across_A": 2.86, "interface_dipole_eV": -0.99}, "standard_errors": {"electron_barrier_eV": 0.2, "hole_barrier_eV": 0.2, "interface_dipole_eV": 0.2}, "definitions": {"electron_barrier_eV": "The substrate's conduction edge less the Fermi level.", "hole_barrier_eV": "The Fermi level less the substrate's valence edge.", "work_of_separation_J_per_m2": "The energy to part the interface into two relaxed slabs, with the film still strained.", "shortest_distance_across_A": "The shortest distance between an atom of the substrate and one of the film.", "interface_dipole_eV": "How far joining raises the film's levels against the substrate's, from where a common vacuum level puts them.", "standard_errors": "Rough allowances for tied endings, a field in a slab, charge in r²SCAN's bands or a semimetal's gap on the k-mesh. They aren't statistical, and leave out the method's own error."}, "search": ["the learned potential PET-MAD, with D3's dispersion, relaxed 32 placings of 2 pairs of endings, and has a work of separation of 0.80 J/m² for this one", "GaSe ends, before relaxing and in one cell of its face, in Se, Ga at 1.2 Å", "ScGe₂ ends, before relaxing and in one cell of its face, in Sc, Ge at 0.7 Å, Ge at 2.4 Å"], "other_endings": ["in the same DFT with ScGe₂ ending in Ge₂, Sc at 2.2 Å, Ge at 2.9 Å, which ranks 0.32 J/m² behind: electron barrier 1.20 eV, hole barrier 0.60 eV, dipole +0.28 eV and work of separation 0.31 J/m², with a bare work function of 5.12 eV for ScGe₂ and Ge–Se nearest across (its joined cell's furthest atom, of Ge, moved 0.08 Å)"], "bonding": "shortest distance across 2.86 Å (Sc–Se, the film's atom first); contacts within 1.17 times their covalent radii and 0.7 Å of both atoms' shortest: Sc–Se 8.2 per nm² at 2.86–3.20 Å", "structure": {"cell_A": [[3.757, 0.0, 0.0], [0.0, 19.525, 0.0], [0.0, 0.0, 50.4]], "symbols": "Se Ga Ga Se Se Ga Ga Se Se Ga Ga Se Se Ga Ga Se Se Ga Ga Se Se Ga Ga Se Se Ga Ga Se Se Ga Ga Se Se Ga Ga Se Se Ga Ga Se Se Ga Ga Se Se Ga Ga Se Se Ga Ga Se Se Ga Ga Se Se Ga Ga Se Se Ga Ga Se Se Ga Ga Se Se Ga Ga Se Ge Ge Sc Ge Ge Sc Ge Ge Sc Ge Ge Sc Ge Ge Sc Ge Ge Sc Ge Ge Sc Ge Ge Sc Ge Ge Sc Ge Ge Sc Ge Ge Sc Ge Ge Sc Ge Ge Sc Ge Ge Sc Ge Ge Sc Ge Ge Sc Ge Ge Sc Ge Ge Sc Ge Ge Sc Ge Ge Sc", "substrate_atoms": 72, "positions_from_the_learned_potential_A": [[3.76, 2.17, 7.16], [1.88, 1.09, 8.32], [1.88, 1.08, 10.76], [3.76, 2.17, 11.92], [1.88, 1.08, 15.18], [3.76, 2.17, 16.34], [3.76, 2.17, 18.77], [1.88, 1.08, 19.93], [3.76, 2.17, 23.19], [1.89, 1.08, 24.3], [1.96, 1.07, 26.71], [0.1, 2.07, 27.97], [1.88, 5.43, 7.16], [3.76, 4.34, 8.32], [0.0, 4.34, 10.76], [1.88, 5.42, 11.92], [3.76, 4.34, 15.18], [1.88, 5.42, 16.34], [1.88, 5.42, 18.77], [3.76, 4.34, 19.93], [1.88, 5.42, 23.19], [3.75, 4.33, 24.32], [3.75, 4.25, 26.78], [1.85, 5.3, 28.01], [3.76, 8.68, 7.16], [1.88, 7.6, 8.32], [1.88, 7.59, 10.76], [3.76, 8.68, 11.92], [1.88, 7.59, 15.18], [3.76, 8.68, 16.34], [3.76, 8.68, 18.77], [1.88, 7.59, 19.93], [3.76, 8.68, 23.19], [1.89, 7.59, 24.34], [1.93, 7.53, 26.84], [0.08, 8.64, 28.05], [1.88, 11.94, 7.16], [3.76, 10.85, 8.32], [0.0, 10.85, 10.76], [1.88, 11.93, 11.92], [3.76, 10.85, 15.18], [1.88, 11.93, 16.34], [1.88, 11.93, 18.77], [3.76, 10.85, 19.93], [1.88, 11.93, 23.19], [3.75, 10.85, 24.34], [3.75, 10.85, 26.85], [1.83, 11.99, 28.05], [3.76, 15.19, 7.16], [1.88, 14.1, 8.32], [1.88, 14.1, 10.76], [3.76, 15.19, 11.92], [1.88, 14.1, 15.18], [3.76, 15.19, 16.34], [3.76, 15.19, 18.77], [1.88, 14.1, 19.93], [3.76, 15.19, 23.19], [1.89, 14.11, 24.34], [1.92, 14.17, 26.83], [0.08, 15.3, 28.03], [1.88, 18.44, 7.16], [3.76, 17.36, 8.32], [0.0, 17.35, 10.76], [1.88, 18.44, 11.92], [0.0, 17.36, 15.18], [1.88, 18.44, 16.34], [1.88, 18.44, 18.77], [0.0, 17.36, 19.93], [1.88, 18.44, 23.19], [3.75, 17.36, 24.32], [3.72, 17.43, 26.77], [1.81, 18.5, 27.99], [0.95, 14.22, 43.24], [2.84, 12.27, 43.23], [2.83, 14.22, 40.97], [0.95, 16.17, 40.4], [2.83, 12.26, 38.67], [0.95, 14.22, 37.99], [0.95, 12.26, 35.81], [2.83, 14.22, 35.77], [2.83, 16.17, 33.61], [0.95, 14.22, 32.95], [2.82, 14.19, 31.19], [0.97, 12.24, 30.76], [0.95, 10.31, 43.24], [2.84, 8.37, 43.23], [2.83, 10.31, 40.97], [0.95, 12.26, 40.4], [2.83, 8.36, 38.67], [0.95, 10.31, 37.99], [0.95, 8.36, 35.81], [2.83, 10.31, 35.77], [2.83, 12.26, 33.62], [0.95, 10.31, 32.97], [2.82, 10.31, 31.2], [0.92, 8.38, 30.76], [0.95, 6.41, 43.24], [2.84, 4.46, 43.23], [2.83, 6.41, 40.97], [0.95, 8.36, 40.4], [2.83, 4.45, 38.67], [0.95, 6.41, 37.99], [0.95, 4.45, 35.81], [2.83, 6.41, 35.77], [2.83, 8.35, 33.62], [0.95, 6.4, 32.94], [2.84, 6.43, 31.18], [0.97, 4.5, 30.68], [0.95, 2.5, 43.24], [2.84, 0.56, 43.23], [2.83, 2.5, 40.97], [0.95, 4.45, 40.4], [2.83, 0.55, 38.67], [0.95, 2.5, 37.99], [0.95, 0.55, 35.81], [2.83, 2.5, 35.77], [2.83, 4.44, 33.61], [0.95, 2.49, 32.86], [2.81, 2.52, 31.11], [0.95, 0.55, 30.58], [0.95, 18.12, 43.24], [2.84, 16.18, 43.23], [2.83, 18.12, 40.97], [0.95, 0.55, 40.4], [2.83, 16.17, 38.67], [0.95, 18.12, 37.99], [0.95, 16.17, 35.81], [2.83, 18.12, 35.77], [2.83, 0.55, 33.59], [0.96, 18.13, 32.87], [2.85, 18.11, 31.13], [0.93, 16.12, 30.7]], "relaxed_positions_A": [[3.76, 2.17, 7.16], [1.88, 1.09, 8.32], [1.88, 1.08, 10.76], [3.76, 2.17, 11.92], [1.88, 1.08, 15.18], [3.76, 2.17, 16.34], [3.76, 2.17, 18.77], [1.88, 1.08, 19.93], [3.76, 2.17, 23.19], [1.89, 1.08, 24.31], [1.96, 1.08, 26.7], [0.11, 2.07, 27.95], [1.88, 5.43, 7.16], [3.76, 4.34, 8.32], [0.0, 4.34, 10.76], [1.88, 5.42, 11.92], [3.76, 4.34, 15.18], [1.88, 5.42, 16.34], [1.88, 5.42, 18.77], [3.76, 4.34, 19.93], [1.88, 5.42, 23.19], [3.75, 4.33, 24.34], [3.69, 4.25, 26.77], [1.78, 5.3, 28.0], [3.76, 8.68, 7.16], [1.88, 7.6, 8.32], [1.88, 7.59, 10.76], [3.76, 8.68, 11.92], [1.88, 7.59, 15.18], [3.76, 8.68, 16.34], [3.76, 8.68, 18.77], [1.88, 7.59, 19.93], [3.76, 8.68, 23.19], [1.88, 7.59, 24.37], [1.99, 7.51, 26.82], [0.14, 8.65, 28.02], [1.88, 11.94, 7.16], [3.76, 10.85, 8.32], [0.0, 10.85, 10.76], [1.88, 11.93, 11.92], [3.76, 10.85, 15.18], [1.88, 11.93, 16.34], [1.88, 11.93, 18.77], [3.76, 10.85, 19.93], [1.88, 11.93, 23.19], [3.75, 10.84, 24.37], [3.72, 10.83, 26.83], [1.8, 12.0, 28.02], [3.76, 15.19, 7.16], [1.88, 14.1, 8.32], [1.88, 14.1, 10.76], [3.76, 15.19, 11.92], [1.88, 14.1, 15.18], [3.76, 15.19, 16.34], [3.76, 15.19, 18.77], [1.88, 14.1, 19.93], [3.76, 15.19, 23.19], [1.89, 14.1, 24.36], [1.93, 14.17, 26.82], [0.09, 15.31, 28.02], [1.88, 18.44, 7.16], [3.76, 17.36, 8.32], [0.0, 17.35, 10.76], [1.88, 18.44, 11.92], [0.0, 17.36, 15.18], [1.88, 18.44, 16.34], [1.88, 18.44, 18.77], [0.0, 17.36, 19.93], [1.88, 18.44, 23.19], [3.75, 17.36, 24.34], [3.69, 17.42, 26.76], [1.78, 18.5, 27.96], [0.95, 14.21, 43.24], [2.84, 12.27, 43.23], [2.83, 14.21, 40.96], [0.95, 16.17, 40.4], [2.83, 12.26, 38.67], [0.95, 14.21, 37.99], [0.95, 12.26, 35.81], [2.83, 14.21, 35.77], [2.83, 16.17, 33.59], [0.95, 14.21, 32.97], [2.82, 14.19, 31.2], [0.97, 12.24, 30.75], [0.95, 10.31, 43.24], [2.84, 8.37, 43.23], [2.83, 10.31, 40.96], [0.95, 12.26, 40.4], [2.83, 8.36, 38.67], [0.95, 10.31, 37.99], [0.95, 8.36, 35.81], [2.83, 10.31, 35.77], [2.83, 12.26, 33.6], [0.95, 10.31, 32.98], [2.83, 10.31, 31.21], [0.93, 8.38, 30.75], [0.95, 6.4, 43.24], [2.84, 4.46, 43.23], [2.83, 6.4, 40.96], [0.95, 8.36, 40.4], [2.83, 4.45, 38.67], [0.95, 6.4, 37.99], [0.95, 4.45, 35.81], [2.83, 6.4, 35.77], [2.83, 8.36, 33.6], [0.95, 6.41, 32.96], [2.84, 6.43, 31.19], [0.97, 4.49, 30.7], [0.95, 2.5, 43.24], [2.84, 0.56, 43.23], [2.83, 2.5, 40.96], [0.95, 4.45, 40.4], [2.83, 0.55, 38.67], [0.95, 2.5, 37.99], [0.95, 0.55, 35.81], [2.83, 2.5, 35.77], [2.83, 4.45, 33.59], [0.95, 2.5, 32.9], [2.81, 2.51, 31.15], [0.95, 0.55, 30.63], [0.95, 18.12, 43.24], [2.84, 16.18, 43.23], [2.83, 18.12, 40.96], [0.95, 0.55, 40.4], [2.83, 16.17, 38.67], [0.95, 18.12, 37.99], [0.95, 16.17, 35.81], [2.83, 18.12, 35.77], [2.83, 0.55, 33.58], [0.95, 18.13, 32.9], [2.85, 18.11, 31.15], [0.93, 16.13, 30.71]], "largest_force_eV_per_A": 0.038}, "notes_on_the_results": {"warnings": ["The Fermi level has reached r²SCAN's own conduction band, whose carriers hold it back, so the barriers are less sure. The edges are read just behind the relaxed atoms."]}, "run_times": ["structure search with the learned potential PET-MAD and D3 (132 atoms): 196 s on 16 vCPUs (AMD EPYC).", "r²SCAN+rVV10 potentials and edges of a bulk crystal in our DFT code (8 atoms): 7 s on 16 vCPUs (Intel Xeon).", "HSE06 band edges of a bulk crystal in our DFT code (8 atoms): 7 s on 16 vCPUs (AMD EPYC).", "r²SCAN+rVV10 relaxation of a slab in our DFT code, 5 runs (60 to 132 atoms): 45 to 1,321 s each on 16 vCPUs (AMD EPYC, Intel Xeon).", "r²SCAN+rVV10 single point of a slab in our DFT code, 2 runs (132 atoms): 197 to 293 s each on 60 vCPUs (AMD EPYC).", "r²SCAN+rVV10 single point of a slab in our DFT code, 3 runs (60 to 72 atoms): 36 to 102 s each on 16 vCPUs (AMD EPYC)."]}